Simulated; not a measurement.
{"formula": "Ta5Mn6Al", "space_group": "Immm", "property": "orbital make-up of the electronic states", "method": {"name": "r²SCAN, with Löwdin's projections of the states", "program": "our DFT code", "known_error": "In our tests on 61 crystals, our DFT code and VASP agreed within 0.05 eV on a centre and 1 point on a share nine times in ten, but another choice of orbitals often changes a share by 10 to 60% of itself, and typically moves a centre by 0.1 eV, or by 0.3 for an early metal's d and 0.7 for a metal's p."}, "notes": ["Our DFT code projects the states on free atoms' orbitals, made orthogonal by Löwdin's method, and our own script averages over energy, so counts and shares are approximate.", "A shell's centre is the mean energy of the middle 80% of its filled states, over all its element's atoms, and its marks are the means around their 10% and 90% points. Its count includes its share of the bonds, so a formally empty shell has one too.", "Energies are from the Fermi level, and states are counted down to −12 eV, or −17 for Ta 5d and Al 3p. A shell may have gaps between its marks, so its centre is a mean and needn't be a level. Weight in a distant band can pull a mark far out, and the centre too.", "Densities of states are of both spins, and are converged to about 5%, except beside narrow peaks and in dips. Those at the Fermi level are averaged over about 0.1 eV, so beside a steep edge they take in its tail.", "The rest of the states lies in shells that aren't named, such as most elements' outer s, or in no orbital, as between the atoms. Most metals' empty p shells aren't projected on, so their neighbours' counts and shares take in part of that weight.", "These states are calculated without spin–orbit coupling, which would split Ta 5d.", "The remaining notes are on the crystal's structure and ground state.", "r²SCAN can give a metal moments that are too large, or that the real one lacks, and can choose the wrong order."], "values": {"filled_shells": {"Ta 5d": {"electrons_per_atom": 4.0, "centre_eV": -2.71, "lower_mark_eV": -4.5, "upper_mark_eV": -1.1}, "Mn 3d": {"electrons_per_atom": 6.0, "centre_eV": -1.77, "lower_mark_eV": -3.6, "upper_mark_eV": -0.6}, "Al 3p": {"electrons_per_atom": 2.5, "centre_eV": -3.33, "lower_mark_eV": -5.9, "upper_mark_eV": -1.0}}, "states_at_the_fermi_level_per_eV_per_atom": 0.6, "mean_states_per_eV_per_atom_in_ranges_from_the_fermi_level": {"−1.5 to 0 eV": 1.22, "−0.3 to 0 eV": 0.56, "0 to 0.3 eV": 0.51, "0 to 1.5 eV": 0.65}, "shares_at_the_fermi_level_percent": {"Mn 3d": 78, "Ta 5d": 10, "Al 3p": 3, "the rest": 10}, "states_at_the_fermi_level_per_eV_per_atom_of_its_element": {"Ta 5d": 0.14, "Mn 3d": 0.93, "Al 3p": 0.18}}, "structure": {"cell": {"a": 4.274, "b": 6.053, "c": 12.856}, "sites": [["Ta", "2a", 0, 0, 0], ["Ta", "4i", 0, 0, 0.3399], ["Ta", "4j", 0.5, 0, 0.1693], ["Mn", "4h", 0, 0.2564, 0.5], ["Mn", "8l", 0, 0.248, 0.1675], ["Al", "2d", 0.5, 0, 0.5]], "relaxed_in": "r²SCAN", "starting_structure": "a guess, made by putting other elements into another crystal's structure, and relaxing or resizing it with learned potentials"}, "ground_state": {"method": "r²SCAN", "program": "our DFT code", "energy_above_hull_meV_per_atom": 55, "magnetic_order": "ferromagnetic"}, "notes_on_the_results": {"notes": ["Within 1.5 eV of the Fermi level the density of states, per eV and atom and averaged over about 0.1 eV, is highest (2.01) at the upper end of that range. Within 1.5 eV of the Fermi level it is lowest (0.15) at +0.65 eV."]}, "run_times": {"this_property": ["Our DFT code, r²SCAN single point with density of states (12 atoms, 9×9×9 k-mesh, 16×16×16 k-mesh for the density of states, spin-polarised): 2.5 min on 16 vCPUs (AMD EPYC)."]}}